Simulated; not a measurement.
{"series": "Rh clusters on bare InP(110)", "what_changes": "the number of atoms", "about": "These values are gathered from the members' own records, and the series may have further members that aren't given here. A pair of members is compared in the methods that have both. The methods disagree on it if two put it in opposite orders, each by more than any stated margin, and it's otherwise too close to tell if one is within that margin. Signs are counted likewise. A percentage is null where the mean size is within the margin. Agreement between methods doesn't show that they're right.", "quantities": [{"quantity": "energy per atom over the bulk metal, in eV", "methods_and_checks": ["Slab DFT in our DFT code, on the lowest flat and heaped clusters that a search with learned potentials and DFT found. Each semilocal method relaxed those, and any hybrid's or VASP's values are single points. A positive binding is a gain. One that breaks or much stretches a bond of the slab counts as reacted, and is used only where no other was found, or where most clusters react. A cluster is heaped if an atom sits on top of others, or stands over 1.2 Å above one and clearly further from the slab, so an upright one counts. Any other is called flat, and can be tilted, puckered or even three-dimensional. Either may be a saddle. This method missed our own marks against measurements. In r²SCAN+rVV10, dimers' binding on metals had a median error of 47% (0.09 eV; always guessing the measured median gives 34%), too strong in 6 of 14, with the right sign in 10 of 11 changes over 0.1 eV. Lone atoms' binding, nearly all on metals, had a median error of 26% (0.53 eV; always guessing the measured median gives 15%), too strong in 21 of 26, with the right sign in 48 of 62 changes over 0.1 eV. Whether the flat cluster of six is the lower gave the observed wetting in 50 of 59 pairs, and wrongly said 'wets' in 9 and 'does not wet' in 0, while guessing that metals alone are wetted gets 50. No nitride, silica or passivated face was among these. The search can miss a form's lowest cluster, and the slab, its mesh or a sheet's cell can be too small. A search of twice the effort from another seed, on 25 random pairs whose surface mostly stays intact, ended over 0.1 eV lower for 8 of 129 structures and as much higher for 1 (by at most 1.2 eV, or 11% of that one's binding against free atoms). It found 6 forms that the first hadn't, and missed 3. With a denser mesh (and a metal one layer thicker) or a wider sheet, the binding per atom of 12 clusters of four against free atoms moved by at most 0.09 eV (2%). Heaped less flat moved by at most 0.11 eV (10% of its mean size), but for one case whose new search missed the lowest heap, by 2.0 eV."], "members": [{"member": "2 atoms", "note": "The surface reacts, and a lower structure may well have been missed.", "r²SCAN+rVV10": 0.35, "PBEsol": 0.19, "rev-vdW-DF2": 0.18}, {"member": "3 atoms", "note": "The surface reacts, and a lower structure may well have been missed.", "r²SCAN+rVV10": 0.25, "PBEsol": 0.09, "rev-vdW-DF2": 0.09}], "agreement": {"margin": 0.04, "all methods": {"on_each_member's_sign": {"agree": 2, "disagree": 0}, "on_each_pair's_order": {"agree": 1, "disagree": 0}}, "PBEsol against r²SCAN+rVV10": {"on_each_member's_sign": {"agree": 2, "disagree": 0}, "on_each_pair's_order": {"agree": 1, "disagree": 0}, "mean_difference": -0.16, "mean_absolute_difference_as_percent_of_the_mean_size": 53.3, "mean_absolute_difference_in_changes_between_members_as_percent_of_their_mean_size": 0.0}, "rev-vdW-DF2 against r²SCAN+rVV10": {"on_each_member's_sign": {"agree": 2, "disagree": 0}, "on_each_pair's_order": {"agree": 1, "disagree": 0}, "mean_difference": -0.165, "mean_absolute_difference_as_percent_of_the_mean_size": 55.0, "mean_absolute_difference_in_changes_between_members_as_percent_of_their_mean_size": 10.0}}}]}